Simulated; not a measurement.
{"formula": "K(O2)4", "space_group": "P1", "property": "Bader charges", "method": {"name": "r²SCAN+rVV10, with Bader's analysis of the density", "program": "our DFT code", "known_error": "In our tests on over 100 crystals, our DFT code's and VASP's mean charges of an element differed by 0.01 e in the median, and by about 0.3 e at most, in perchlorates, where our DFT code's match a calculation with all the electrons."}, "notes": ["Sites are numbered by element in the order of the structure's list, and are given only where an element's atoms differ by 0.05 e or more.", "A Bader charge is not an oxidation state: in a salt it's usually smaller, and in an alloy it also counts how the atoms share the space.", "Our own script averages the atoms' charges, and gives any maximum of the density on a bond between two like atoms of a non-metal or metalloid to those atoms.", "The remaining notes are on the crystal's structure and ground state.", "A non-collinear magnetic order, of which none was calculated, may be lower.", "Where the moments lie on non-metals, the gap in r²SCAN+rVV10 can be far narrower than a hybrid functional's.", "r²SCAN+rVV10 can choose the wrong magnetic order, or give one to a crystal that really has none."], "caution": "The crystal's structure or ground state is in some doubt; see the notes after the results.", "values": {"mean_charges_e": {"K": 0.91, "O": -0.11}, "charges_of_unlike_sites_e": {"O1": -0.04, "O2": -0.01, "O3": -0.14, "O4": -0.15, "O5": -0.17, "O6": -0.15, "O7": -0.09, "O8": -0.15}, "mean_basin_volumes_Å3": {"K": 19.5, "O": 13.8}}, "structure": {"cell": {"a": 5.247, "b": 5.478, "c": 5.48, "alpha": 90.36, "beta": 105.13, "gamma": 113.7}, "sites": [["K", "1a", 0, 0, 0], ["O", "1a", 0.0076, 0.5756, 0.2992], ["O", "1a", 0.1746, 0.4848, 0.4103], ["O", "1a", 0.2762, 0.0077, 0.6249], ["O", "1a", 0.4386, 0.9079, 0.7439], ["O", "1a", 0.5594, 0.1016, 0.2644], ["O", "1a", 0.7264, 0.005, 0.3822], ["O", "1a", 0.7428, 0.5084, 0.6662], ["O", "1a", 0.9191, 0.428, 0.7923]], "relaxed_in": "r²SCAN+rVV10", "starting_structure": "a guess, made by putting other elements into another crystal's structure, and relaxing or resizing it with learned potentials"}, "ground_state": {"method": "r²SCAN+rVV10", "program": "our DFT code", "energy_above_hull_meV_per_atom": 17, "magnetic_order": "ferrimagnetic", "kind_of_order_is_decided_in_this_method": false}, "notes_on_the_results": {"notes": ["The basins leave out 6% of the cell, where the density is under 0.001 electrons per bohr³.", "The remaining notes are on the crystal's structure and ground state.", "The crystal's relaxation began in space group C2/m with 9 atoms in the primitive cell, and didn't keep that symmetry.", "Started from a learned potential's guess instead, DFT relaxes the crystal into another form, with space group Cmmm and 14.21 Å³ per atom, which is 14 meV per atom lower, and which the energy above the hull doesn't count."]}, "run_times": {"this_property": ["Our DFT code, r²SCAN+rVV10 single point with Bader charges (9 atoms, 324 k-points, spin-polarised): 40 s on 16 vCPUs (AMD EPYC)."]}}